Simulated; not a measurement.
{"formula": "La10Si3Sb3", "space_group": "P-62m", "property": "magnetic ground state among collinear orders", "method": {"name": "r²SCAN", "program": "dft", "known_error": "On metals with no moment on V to Ni or in an f shell in our tests, it told rightly whether a magnet has a net moment or is an antiferromagnet in 4 of 7, gave moments to 7 of 18 that have no magnetic order, and made weak magnets' moments several times too large. Its competing phases and elements may have used any of our builds. Put on one zero, their energies agreed within 0.13 meV per atom in nine of ten, but about one magnetic run in fifty ended in another state."}, "notes": ["The moments are spins alone, and a site's is that within a sphere whose radius is about 0.4 of its atom's shortest bond.", "A label such as La1 counts that element's sites, in the structure's order.", "The values with spin–orbit coupling rest on a further run, with no atom moved and the spins started along c. All the others leave it out.", "r²SCAN can give a metal moments that are too large, or that the real one lacks, and can choose the wrong order."], "caution": "Some of these results are doubtful; see the notes after them.", "values": {"magnetic_order": "ferromagnetic", "kind_of_order_is_decided_in_this_method": true, "net_moment_μB_per_formula_unit": 6.33, "magnetisation_T": 0.14, "site_moments_μB": {"La1": 0.19, "La2": 0.22, "La3": 0.35, "Si": -0.07}, "spin_polarisation_at_fermi_level_percent": -26, "with_spin_orbit": {"sizes_of_spin_moments_μB": {"La": {"from": 0.2, "to": 0.36}}, "net_spin_moment_μB_per_formula_unit": 6.35}, "without_it_on_the_same_k_points": {"sizes_of_spin_moments_μB": {"La": {"from": 0.2, "to": 0.36}}, "net_spin_moment_μB_per_formula_unit": 6.38}, "list_of_orders": [{"order": "parallel spins", "energy_meV_per_magnetic_atom": 0}, {"order": "parallel spins (0.3 μB on only 2/5 of the La)", "energy_meV_per_magnetic_atom": 6.5}, {"order": "spins opposed in all of the La3–La3 pairs at 3.19 Å (0.2 μB on only 3/10 of the La)", "energy_meV_per_magnetic_atom": 15.4}, {"order": "no moments", "energy_meV_per_magnetic_atom": 30}]}, "structure": {"cell": {"a": 9.381, "c": 6.678}, "sites": [["La", "3f", 0.2634, 0, 0], ["La", "3g", 0.7365, 0, 0.5], ["La", "4h", "1/3", "2/3", 0.2388], ["Si", "3f", 0.6222, 0, 0], ["Sb", "3g", 0.3837, 0, 0.5]], "relaxed_in": "r²SCAN", "starting_structure": "a guess, made by putting other elements into another crystal's structure, and relaxing or resizing it with learned potentials"}, "ground_state": {"method": "r²SCAN", "program": "dft", "energy_above_hull_meV_per_atom": 62}, "notes_on_the_results": {"notes": ["By their coarse meshes of k-points, the list's energies can be several meV off.", "The polarisation is averaged over about 0.1 eV, and is negative since it favours the minority spin.", "This is the lowest state found from eight collinear starts. The list's distances and energies, per La, are from rougher runs with fewer k-points, on the structure relaxed from parallel spins. With the two compared states relaxed and with the full k-points, the best other state lies 10.5 meV per La higher."]}}